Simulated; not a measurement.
{"formula": "SrAs2", "space_group": "P2_1/c", "property": "Bader charges", "method": {"name": "r²SCAN+rVV10, with Bader's analysis of the density", "program": "our DFT code", "known_error": "In our tests on over 100 crystals, our DFT code's and VASP's mean charges of an element differed by 0.01 e in the median, and by about 0.3 e at most, in perchlorates, where our DFT code's match a calculation with all the electrons."}, "notes": ["A Bader charge is not an oxidation state: in a salt it's usually smaller, and in an alloy it also counts how the atoms share the space.", "Our own script averages the atoms' charges, and gives any maximum of the density on a bond between two like atoms of a non-metal or metalloid to those atoms."], "caution": "The crystal's structure or ground state is in some doubt; see the notes after the results.", "values": {"mean_charges_e": {"Sr": 1.45, "As": -0.73}, "mean_basin_volumes_Å3": {"Sr": 20.0, "As": 30.8}}, "structure": {"cell": {"a": 6.44, "b": 12.361, "c": 7.833, "beta": 128.28}, "sites": [["Sr", "2a", 0, 0, 0], ["Sr", "4e", 0.3022, 0.1738, 0.6042], ["As", "4e", 0.1348, 0.6903, 0.8143], ["As", "4e", 0.2932, 0.625, 0.3669], ["As", "4e", 0.4383, 0.5894, 0.145]], "relaxed_in": "r²SCAN+rVV10", "starting_structure": "a guess, made by putting other elements into another crystal's structure, and relaxing or resizing it with learned potentials"}, "ground_state": {"method": "r²SCAN+rVV10", "program": "our DFT code", "energy_above_hull_meV_per_atom": 31, "magnetic_order": "none"}, "notes_on_the_results": {"notes": ["The remaining notes are on the crystal's structure and ground state.", "Another structure of this formula, one built by analogy with a form of SrSb₂, in space group P2_1/m, lies 5 meV per atom below the crystal.", "At its size, the gap in r²SCAN+rVV10 is typically 20 to 40% too narrow, by our tests, and can be under half the real one."]}, "run_times": {"this_property": ["Our DFT code, r²SCAN+rVV10 single point with Bader charges (18 atoms, 84 k-points): 26 s on 16 vCPUs (Intel Xeon)."]}}